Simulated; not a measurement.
{"formula": "Y6Cu8P8O3", "space_group": "C222", "property": "plasma frequency and Fermi velocity", "method": {"name": "r²SCAN", "program": "The DFT code and BoltzTraP2 26.3.1", "known_error": "In our tests on 28 metals, its plasma frequencies missed the measured ones by 13% in the median and were mostly too high, most of all in the magnets Fe and FeSn, at 1.7 and 2.6 times the measured."}, "notes": ["BoltzTraP2 interpolated the bands from 663 irreducible k-points. The sums over the Fermi surface are at 300 K, without spin–orbit coupling. The plasma frequency is Drude's, unscreened. All electrons are taken to have one mean free path λ, which isn't calculated. Correlations that make electrons heavier are left out."], "structure": {"cell": {"a": 5.446, "b": 26.042, "c": 5.445}, "sites": [["Y", "4k", 0.25, 0.25, 0.2501], ["Y", "8l", 0.2328, 0.4524, 0.7672], ["Cu", "4g", 0, 0.1525, 0], ["Cu", "4g", 0, 0.3484, 0], ["Cu", "4h", 0, 0.1558, 0.5], ["Cu", "4h", 0, 0.3475, 0.5], ["P", "8l", 0.2417, 0.1014, 0.2585], ["P", "8l", 0.248, 0.2936, 0.7528], ["O", "2a", 0, 0, 0], ["O", "2b", 0, 0.5, 0], ["O", "2c", 0.5, 0, 0.5]], "relaxed_in": "r²SCAN", "starting_structure": "a guess, made by putting other elements into another crystal's structure, and relaxing or resizing it with learned potentials"}, "values": {"plasma_frequency_eV": 2.0, "rms_fermi_velocity_1e5_m_per_s": 3.6, "resistivity_times_mean_free_path_1e-16_ohm_m2": 47.1, "lowest_plasma_frequency_eV": 1.15, "highest_plasma_frequency_eV": 2.31, "resistivity_times_mean_free_path_along_best_axis_1e-16_ohm_m2": 35.6, "resistivity_times_mean_free_path_along_worst_axis_1e-16_ohm_m2": 133}, "ground_state": {"method": "r²SCAN", "program": "dft", "energy_above_hull_meV_per_atom": 69, "magnetic_order": "none"}, "notes_on_the_results": {"notes": ["The plasma frequency is 2.31 eV along a, 2.31 along c and 1.15 along b, with a root mean square of 2.00. On their own k-mesh, these sums have 0.18 states per eV and atom at the Fermi level.", "The resistivity times λ is 35.6 × 10⁻¹⁶ Ω m² along a, 35.6 along c and 133 along b, with a harmonic mean of 47.1."]}, "run_times": {"this_property": ["r²SCAN single point with band energies, 7 runs (25 atoms, 128 k-points): from 17 s (bands at 48 k-points) to 4.5 min (bands at 663 k-points) on 16 vCPUs, summing to 15 min.", "BoltzTraP2, band interpolation and Boltzmann transport, 4 runs (25 atoms, 5 bands): from 2 s (48 irreducible k-points) to 4 s (663 irreducible k-points) on 4 vCPUs (Intel Xeon), summing to 10 s.", "Together these used 3.9 vCPU-hours."]}}